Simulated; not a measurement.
{"formula": "K2ZrTeS2", "space_group": "Cmcm", "property": "effective masses", "method": {"name": "r²SCAN+rVV10 without spin–orbit coupling or phonons, as the bare bands' conductivity masses, averaged over each edge's carriers at 300 K", "program": "The DFT code and BoltzTraP2 26.3.1", "known_error": "In our tests against HSE06 with spin–orbit coupling, r²SCAN's mean masses were 8% off for the electrons of 12 semiconductors and 13% off for the holes of nine, which were mostly too light."}, "notes": ["A carrier's mass is the harmonic mean over directions.", "The distance to the next band is the least at one k-point, among the states within 0.1 eV of the edge.", "Spin–orbit coupling on its heavy atoms can change the masses markedly.", "Coordinates of k are in the reciprocal axes of the conventional cell.", "The remaining notes are on the crystal's structure and ground state.", "The gap in r²SCAN+rVV10 is typically 20 to 30% too narrow, by our tests."], "values": {"electron_mass_mₑ": 0.74, "electron_masses_by_direction_mₑ": {"along c": 0.3, "along a": 1.9, "along b": 4.8}, "electron_density_of_states_mass_mₑ": 1.2, "effective_density_of_conduction_states_at_300_K_per_cm3": 3.3e+19, "conduction_bottom_at": "zone-boundary point k = (1, 0, 0)", "distance_to_the_next_conduction_band_eV": 0.73, "hole_mass_mₑ": 0.83, "hole_masses_by_direction_mₑ": {"along b": 0.44, "along c": 0.92, "along a": 4.6}, "hole_density_of_states_mass_mₑ": 1.2, "effective_density_of_valence_states_at_300_K_per_cm3": 3.1e+19, "valence_top_at": "zone-boundary point k = (1, 0, 0)", "distance_to_the_next_valence_band_eV": 0.42}, "structure": {"cell": {"a": 11.686, "b": 9.233, "c": 6.815}, "sites": [["K", "8g", 0.1705, 0.1876, 0.25], ["Zr", "4c", 0, 0.5749, 0.25], ["Te", "4c", 0, 0.8671, 0.25], ["S", "8e", 0.3525, 0, 0]], "relaxed_in": "r²SCAN+rVV10", "starting_structure": "a guess, made by putting other elements into another crystal's structure, and relaxing or resizing it with learned potentials"}, "ground_state": {"method": "r²SCAN+rVV10", "program": "dft", "energy_above_hull_meV_per_atom": 0, "magnetic_order": "none"}, "run_times": {"this_property": ["r²SCAN+rVV10 single point with band energies, 5 runs (12 atoms, 36 k-points): from 7 s (bands at 123 k-points) to 16 s (bands at 248 k-points) on 16 vCPUs, summing to 58 s.", "r²SCAN+rVV10 single point with band energies (12 atoms, 36 k-points, bands at 7 k-points): 15 s on 4 vCPUs (Intel Xeon).", "BoltzTraP2, band interpolation and Boltzmann transport (12 atoms, 3 bands, 382 irreducible k-points): 15 s on 4 vCPUs (AMD EPYC).", "Together these used 17 vCPU-minutes."]}}